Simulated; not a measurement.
{"reaction": "Ta(CH3O)5 + BH3 → TaH(CH3O)4 + BH2OCH3", "what": "Exchange of ligands in the gas: CH3O on Ta changes places with H on the B of BH3.", "about": "One reaction of two uncharged molecules in the gas. The first is a precursor for atomic layer or chemical vapour deposition, a fragment of one or the product of its earlier exchanges, and the other a co-reactant, etchant, by-product or radical that it may meet. Such reactions run where doses overlap, and are only analogues of those on a surface. The reaction was listed by rule, so the same pair may react faster in another way, and its molecules may never have been made. Each is taken as a monomer, though some, such as BH3 and many of Al's, dimerise. Formulas show which atoms are joined, and no multiple bonds.", "method": {"program": "PySCF 2.15.1, in Gaussian basis sets with density fitting. Elements beyond Kr have scalar-relativistic core potentials, and lighter ones no relativity.", "search": "The learned potential OrbMol-v2 searched each molecule's shapes, conformers and spins. It sought the path from random guesses with the bonds half made, and by drawing the free molecules together, and followed each saddle down on both sides. Isomers of one complex are taken to interconvert freely.", "structures": "The lowest few forms of each molecule and the lowest path's saddles were relaxed in ωB97X-D3(BJ), in def2-TZVP with def2-SVP on C and H. So were that path's intermediates, and the reactants' complex and the deepest one where the potential binds them by over 34 kJ/mol, in one whole spin. That functional also gave the harmonic vibrations (by finite differences), the dipoles, the Mayer bond orders and the Hirshfeld charges, whose free atoms are spherical, spin-restricted Hartree–Fock ones.", "energies": "Single points on those structures in def2-TZVPD, with no counterpoise correction. ωB97M-V is the main method, and each molecule has the spin that is lowest in it. Open shells are unrestricted, and so is a singlet saddle, pair's complex or molecule with a partly filled d shell, where ωB97X-D3(BJ) finds that lower. Those states were tested for stability only in that functional, from which the others start. The d⁰ molecules of Cr, Ru and Os were tested too, unless a doubt says otherwise, but are taken as open shells only where all four functionals prefer that by 8 kJ/mol or more, since exact exchange favours it. Other singlet molecules are restricted and untested. r²SCAN has no exact exchange, and usually puts barriers too low. Spin–orbit coupling is left out, but for the levels of free O, OH and halogen atoms, which are from separate first-order PBE0 runs in our DFT code.", "thermal_terms": "Ideal gases at 1 bar, of rigid rotors with unscaled harmonic vibrations, each in one conformer. The entropy of modes under about 100 cm⁻¹ is damped by Grimme's formula. All the methods share these terms.", "rates": "Transition-state theory from the free reactants over each saddle, with Eckart's tunnelling. That is in series with their meeting, as hard spheres 5 Å across, and with the products' parting, by detailed balance with such a meeting (or for a single product, with its falling apart at kT/h). They're forward rates, in the limit of high pressure, with any complex in a steady state. An error of 10 kJ/mol changes one eightfold at 300 °C. The shared entropies' error can be tenfold too, and isn't in the spread."}, "known_errors": ["Against measurements on small molecules, ωB97M-V missed three of our five marks. Its reaction enthalpies are off by 7 kJ/mol on average (8%) in 27 cases with no transition metal, which passed, and by 20 (24%) in 14 with one, which missed. Its 16 rates of abstraction are off threefold on average, which passed. Its 12 other rates are off twentyfold, and their changes between like cases by 106%, which missed. The worst are its only two of transition metals: Ti(NMe2)4 with NH3 is ten million times too slow, for no known reason, and Fe(CO)4 with H2, which changes spin, 20,000 times too fast. Its 20 activation energies are off by 7 kJ/mol (42%), which missed. In that order CCSD(T), which lacks that Ti case, is off by 6%, 16%, elevenfold, eightfold and 21%. Four more cases have no calculated rate. Nearly all the rates are of silanes and germanes, and none is of Mo, W, Ru, Rh or Ir, nor of an exchange between centres, a silylation, an addition to an oxo or a transfer of O.", "In 47 random cases with a rate, most of them small, a separate search from other random starts gave one over ten times higher in 1 (2%), by 300,000 times, and over ten times lower in 2.", "DFT refines only the potential's lowest saddle for a stage, unless that fails. "], "molecules": {"Ta(CH3O)5": {"spin": "singlet", "reacting_bonds": ["Ta–O 1.92 Å, order 1.05"], "charges_e": ["Ta +0.87"], "dipole_D": 1.15, "symmetry_number": 1}, "BH3": {"spin": "singlet", "reacting_bonds": ["B–H 1.20 Å, order 0.98"], "charges_e": ["B +0.18"], "dipole_D": 0.0, "symmetry_number": 6}, "TaH(CH3O)4": {"spin": "singlet", "reacting_bonds": ["Ta–H 1.79 Å, order 0.98"], "charges_e": ["Ta +0.78"], "dipole_D": 1.76, "symmetry_number": 1}, "BH2OCH3": {"spin": "singlet", "reacting_bonds": ["B–O 1.34 Å, order 1.38"], "charges_e": ["B +0.19"], "dipole_D": 1.76, "symmetry_number": 1}}, "reaction_enthalpy_at_298_K_kJ_mol": {"ωB97M-V": -28.2, "PW6B95-D3(BJ)": -31.7, "PBE0-D3(BJ)": -32.7, "r²SCAN-D4": -24.9, "range": "7.8 kJ/mol, 27% of their mean size", "signs": "agree"}, "of_which_zero_point_kJ_mol": 7.7, "reaction_entropy_at_298_K_J_mol_K": 18.4, "ωB97M-V_reaction_free_energy_at_1_bar_kJ_mol": {"100 °C": -35.2, "200 °C": -37.0, "300 °C": -38.7, "400 °C": -40.4}, "paths": [{"whole_spin": "singlet", "tries": 88, "path": "The lowest found. A lower one may exist.", "stages": [{"no_barrier": "On the potential the free reactants can fall together into an intermediate with both the old and the new bonds with no barrier. ωB97X-D3(BJ) single points at 20 places on that approach, from +4 to -156 kJ/mol over those molecules in their lowest spins, show none over 4 kJ/mol, though one between two of them wouldn't show, and that functional and basis tend to bind more than ωB97M-V does."}, {"no_barrier": "On the potential the free products can fall together into an intermediate with both the old and the new bonds with no barrier. ωB97X-D3(BJ) single points at 24 places on that approach, from +4 to -132 kJ/mol over those molecules in their lowest spins, show none over 4 kJ/mol, though one between two of them wouldn't show, and that functional and basis tend to bind more than ωB97M-V does."}], "lowest_complexes_found": [{"what": "an intermediate with both the old and the new bonds", "enthalpy_over_the_free_reactants_at_298_K_kJ_mol": {"ωB97M-V": -139.1, "PW6B95-D3(BJ)": -145.0, "PBE0-D3(BJ)": -147.0, "r²SCAN-D4": -144.4, "range": "7.9 kJ/mol, 5% of their mean size", "signs": "agree"}, "entropy_at_298_K_J_mol_K": -170.2, "parting": ["Ta–O 2.11 Å, order 0.51", "B–H 1.28 Å, order 0.66"], "forming": ["Ta–H 2.05 Å, order 0.32", "B–O 1.53 Å, order 0.67"], "other_bonds_between_the_two": ["Ta–B 2.63 Å, order 0.23"], "charge_on_the_first_reactants_atoms_e": 0.24}]}], "rates": {"no_saddle": "The methods enter only by the reaction's free energy, so their agreement says nothing of the rate's error.", "°C": [100, 200, 300, 400], "log10_rate_constant_cm3_per_molecule_and_s": {"hard spheres": [-9.2, -9.2, -9.1, -9.1]}, "ωB97M-V_log10_chance_per_collision": [0.0, 0.0, 0.0, 0.0], "ωB97M-V_limited_at_300_°C_by": "the reactants' meeting, so this is only a ceiling, and the need to line up can make the real rate far lower"}, "run_times": ["search over shapes, conformers and spins, with the learned potential OrbMol-v2 (26 atoms): 218 s on 16 vCPUs (AMD EPYC).", "ωB97X-D3(BJ) relaxations and vibrations, and single points in four functionals, in PySCF (26 atoms): 2,160 s on 16 vCPUs (AMD EPYC).", "search over shapes, conformers and spins, with the learned potential OrbMol-v2, 3 runs (4 to 22 atoms): 12 to 107 s each on 4 vCPUs (AMD EPYC).", "ωB97X-D3(BJ) relaxations and vibrations, and single points in four functionals, in PySCF, 2 runs (4 to 8 atoms): 14 to 82 s each on 4 vCPUs (AMD EPYC).", "ωB97X-D3(BJ) relaxations and vibrations, and single points in four functionals, in PySCF (22 atoms): 2,447 s on 8 vCPUs (Intel Xeon).", "search for a reaction's path, with the learned potential OrbMol-v2 (30 atoms): 1,527 s on 16 vCPUs (AMD EPYC).", "ωB97X-D3(BJ) single points along a path, in PySCF, 2 runs (30 atoms): 796 to 888 s each on 16 vCPUs (AMD EPYC).", "ωB97X-D3(BJ) relaxation of a complex, its vibrations, and single points in four functionals, in PySCF (30 atoms): 4,005 s on 16 vCPUs (AMD EPYC)."]}